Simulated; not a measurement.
{"reaction": "RhF6 + H2O2 → Rh(OOH)F5 + HF", "what": "Protolysis in the gas: the OOH of H2O2 takes the place of F on Rh, and that leaves with its H.", "about": "One reaction of two uncharged molecules in the gas. The first is a precursor for atomic layer or chemical vapour deposition, a fragment of one or the product of its earlier exchanges, and the other a co-reactant, etchant, by-product or radical that it may meet. Such reactions run where doses overlap, and are only analogues of those on a surface. The reaction was listed by rule, so the same pair may react faster in another way, and its molecules may never have been made. Each is taken as a monomer, though some, such as BH3 and many of Al's, dimerise. Formulas show which atoms are joined, and no multiple bonds.", "method": {"program": "PySCF 2.15.1, in Gaussian basis sets with density fitting. Elements beyond Kr have scalar-relativistic core potentials, and lighter ones no relativity.", "search": "The learned potential OrbMol-v2 searched each molecule's shapes, conformers and spins. It sought the path from random guesses with the bonds half made, and by drawing the free molecules together, and followed each saddle down on both sides. Isomers of one complex are taken to interconvert freely.", "structures": "The lowest few forms of each molecule and the lowest path's saddles were relaxed in ωB97X-D3(BJ), in def2-TZVP with def2-SVP on C and H. So were that path's intermediates, and the reactants' complex and the deepest one where the potential binds them by over 34 kJ/mol, in one whole spin. That functional also gave the harmonic vibrations (by finite differences), the dipoles, the Mayer bond orders and the Hirshfeld charges, whose free atoms are spherical, spin-restricted Hartree–Fock ones.", "energies": "Single points on those structures in def2-TZVPD, with no counterpoise correction. ωB97M-V is the main method, and each molecule has the spin that is lowest in it. Open shells are unrestricted, and so is a singlet saddle, pair's complex or molecule with a partly filled d shell, where ωB97X-D3(BJ) finds that lower. Those states were tested for stability only in that functional, from which the others start. The d⁰ molecules of Cr, Ru and Os were tested too, unless a doubt says otherwise, but are taken as open shells only where all four functionals prefer that by 8 kJ/mol or more, since exact exchange favours it. Other singlet molecules are restricted and untested. r²SCAN has no exact exchange, and usually puts barriers too low. Spin–orbit coupling is left out, but for the levels of free O, OH and halogen atoms, which are from separate first-order PBE0 runs in our DFT code.", "thermal_terms": "Ideal gases at 1 bar, of rigid rotors with unscaled harmonic vibrations, each in one conformer. The entropy of modes under about 100 cm⁻¹ is damped by Grimme's formula. All the methods share these terms.", "rates": "Transition-state theory from the free reactants over each saddle, with Eckart's tunnelling. That is in series with their meeting, as hard spheres 5 Å across, and with the products' parting, by detailed balance with such a meeting (or for a single product, with its falling apart at kT/h). They're forward rates, in the limit of high pressure, with any complex in a steady state. An error of 10 kJ/mol changes one eightfold at 300 °C. The shared entropies' error can be tenfold too, and isn't in the spread."}, "known_errors": ["Against measurements on small molecules, ωB97M-V missed three of our five marks. Its reaction enthalpies are off by 7 kJ/mol on average (8%) in 27 cases with no transition metal, which passed, and by 20 (24%) in 14 with one, which missed. Its 16 rates of abstraction are off threefold on average, which passed. Its 12 other rates are off twentyfold, and their changes between like cases by 106%, which missed. The worst are its only two of transition metals: Ti(NMe2)4 with NH3 is ten million times too slow, for no known reason, and Fe(CO)4 with H2, which changes spin, 20,000 times too fast. Its 20 activation energies are off by 7 kJ/mol (42%), which missed. In that order CCSD(T), which lacks that Ti case, is off by 6%, 16%, elevenfold, eightfold and 21%. Four more cases have no calculated rate. Nearly all the rates are of silanes and germanes, and none is of Mo, W, Ru, Rh or Ir, nor of an exchange between centres, a silylation, an addition to an oxo or a transfer of O.", "In 47 random cases with a rate, most of them small, a separate search from other random starts gave one over ten times higher in 1 (2%), by 300,000 times, and over ten times lower in 2.", "DFT refines only the potential's lowest saddle for a stage, unless that fails. "], "molecules": {"RhF6": {"spin": "quartet", "reacting_bonds": ["Rh–F 1.81 Å, order 0.90"], "charges_e": ["Rh +1.05"], "dipole_D": 0.0, "symmetry_number": 24}, "H2O2": {"spin": "singlet", "reacting_bonds": ["H–O 0.97 Å, order 0.98"], "dipole_D": 1.85, "symmetry_number": 2}, "Rh(OOH)F5": {"spin": "doublet", "other_spins_over_it_kJ_mol": {"quartet": {"ωB97M-V": 1.6, "PW6B95-D3(BJ)": 1.0, "PBE0-D3(BJ)": 1.0, "r²SCAN-D4": -3.6}}, "reacting_bonds": ["Rh–O 2.10 Å, order 0.42"], "charges_e": ["Rh +0.87"], "dipole_D": 7.09, "symmetry_number": 1}, "HF": {"spin": "singlet", "reacting_bonds": ["H–F 0.93 Å, order 0.97"], "dipole_D": 1.9, "symmetry_number": 1}}, "reaction_enthalpy_at_298_K_kJ_mol": {"ωB97M-V": -178.2, "PW6B95-D3(BJ)": -158.8, "PBE0-D3(BJ)": -147.5, "r²SCAN-D4": -89.0, "range": "89.2 kJ/mol, 62% of their mean size", "signs": "agree"}, "of_which_zero_point_kJ_mol": -6.4, "reaction_entropy_at_298_K_J_mol_K": 8.1, "ωB97M-V_reaction_free_energy_at_1_bar_kJ_mol": {"100 °C": -180.9, "200 °C": -181.6, "300 °C": -182.3, "400 °C": -183.1}, "paths": [{"whole_spin": "doublet", "tries": 280, "path": "The lowest that one search found. A lower one may exist.", "another_search": "Those tries were in two searches, of which the other gave a path that DFT didn't confirm whole.", "stages": [{"saddle_between": "the reactants' complex and the products' complex, by descents in DFT", "imaginary_mode_cm-1": "83i", "enthalpy_over_the_free_reactants_at_298_K_kJ_mol": {"ωB97M-V": -35.6, "PW6B95-D3(BJ)": -6.8, "PBE0-D3(BJ)": 21.0, "r²SCAN-D4": 79.1, "range": "114.7 kJ/mol, 322% of their mean size", "signs": "differ"}, "of_which_zero_point_kJ_mol": -3.7, "entropy_at_298_K_J_mol_K": -122.1, "parting": ["Rh–F 2.30 Å, order 0.28", "H–O 3.11 Å, order 0.00"], "forming": ["Rh–O 2.31 Å, order 0.24; summed over that group's 2 donor atoms, 0.29", "H–F 0.94 Å, order 0.90"], "charge_on_the_first_reactants_atoms_e": -0.39, "spin_on_them": -0.01, "structure_Å": "Rh 0.00 0.00 0.00; F 0.99 -0.77 -1.41; F -0.53 -0.62 1.66; F 0.99 1.98 0.64; F -1.37 1.20 0.32; F -1.20 -1.23 -0.63; F 1.58 -0.58 0.79; O -0.14 1.22 -1.96; H 0.28 0.79 -2.75; O -0.56 2.41 -2.22; H 0.20 2.47 0.79"}]}, {"whole_spin": "quartet", "tries": 266, "path": "The lowest found. A lower one may exist.", "stages": [{"saddle_between": "the reactants' complex and the products' complex, by descents in DFT", "imaginary_mode_cm-1": "78i", "enthalpy_over_the_free_reactants_at_298_K_kJ_mol": {"ωB97M-V": -126.9, "PW6B95-D3(BJ)": -107.0, "PBE0-D3(BJ)": -92.1, "r²SCAN-D4": -29.4, "range": "97.5 kJ/mol, 110% of their mean size", "signs": "agree"}, "of_which_zero_point_kJ_mol": -2.6, "entropy_at_298_K_J_mol_K": -117.0, "parting": ["Rh–F 2.99 Å, order 0.07", "H–O 1.86 Å, order 0.06"], "forming": ["Rh–O 2.58 Å, order 0.14", "H–F 0.94 Å, order 0.93"], "charge_on_the_first_reactants_atoms_e": -0.32, "spin_on_them": 2.0, "structure_Å": "Rh 0.00 0.00 0.00; F 0.82 -1.30 -2.57; F -1.01 -0.01 1.48; F 0.83 1.58 0.58; F -1.10 0.99 -1.04; F -0.85 -1.54 -0.52; F 1.39 -0.94 0.65; O 1.80 0.97 -1.58; H 2.12 1.78 -1.14; O 2.45 0.79 -2.70; H 1.49 -0.78 -2.97"}], "lowest_complexes_found": [{"what": "the reactants' complex", "enthalpy_over_the_free_reactants_at_298_K_kJ_mol": {"ωB97M-V": -250.2, "PW6B95-D3(BJ)": -223.7, "PBE0-D3(BJ)": -224.1, "r²SCAN-D4": -166.3, "range": "83.9 kJ/mol, 39% of their mean size", "signs": "agree"}, "entropy_at_298_K_J_mol_K": -138.8, "parting": ["Rh–F 1.97 Å, order 0.49", "H–O 1.10 Å, order 0.70"], "forming": ["Rh–O 3.72 Å, order 0.00", "H–F 1.28 Å, order 0.32"], "other_bonds_between_the_two": ["F–H 1.29 Å, order 0.32"], "charge_on_the_first_reactants_atoms_e": -0.35, "spin_on_them": 2.0}]}], "rates": {"whole_spin": "quartet", "°C": [100, 200, 300, 400], "log10_rate_constant_cm3_per_molecule_and_s": {"ωB97M-V": [-9.4, -9.3, -9.3, -9.3], "PW6B95-D3(BJ)": [-9.4, -9.3, -9.3, -9.3], "PBE0-D3(BJ)": [-9.4, -9.3, -9.3, -9.3], "r²SCAN-D4": [-9.4, -9.6, -9.9, -10.1], "range": [0.0, 0.3, 0.6, 0.8]}, "ωB97M-V_log10_chance_per_collision": [0.0, 0.0, 0.0, 0.0], "ωB97M-V_limited_at_300_°C_by": "the reactants' meeting, so this is only a ceiling, and the need to line up can make the real rate far lower", "ωB97M-V_tunnelling_factor_at_the_highest_saddle": [1.0, 1.0, 1.0, 1.0]}, "doubts": ["Some of these results are doubtful; see the notes after them."], "notes_on_the_results": {"doubts": ["Rh(OOH)F5 mixes spins (⟨S²⟩ is 1.75 in ωB97M-V, for 0.75), so one determinant describes it poorly, and nothing was projected out.", "Rh(OOH)F5 is lower as a quartet in r²SCAN-D4 (4 kJ/mol), but every method's values are for the doublet.", "In ωB97X-D3(BJ) Rh(OOH)F5 has a quartet form at least 154 kJ/mol lower, in which one O–H bond has parted and a new F–H bond has formed, so it may not last.", "On the potential the doublet saddle's descent towards the products stops in a strained form, about 39 kJ/mol over them. The way between the two wasn't sought, so the barrier may be higher.", "On the potential the quartet saddle's descent towards the products stops in a strained form, about 36 kJ/mol over them. The way between the two wasn't sought, so the barrier may be higher.", "The rate is the quartet path's, which the products in their lowest spins can reach only by a change of spin. That crossing wasn't calculated, and can make it far slower, unless they can first form in that spin at little cost.", "Its highest saddle lies below the free reactants in electronic energy, where transition-state theory overstates the rate. No barrier was sought on the way into the complex before it."]}, "run_times": ["search over shapes, conformers and spins, with the learned potential OrbMol-v2, 4 runs (2 to 9 atoms): 12 to 58 s each on 4 vCPUs (AMD EPYC, Intel Xeon).", "ωB97X-D3(BJ) relaxations and vibrations, and single points in four functionals, in PySCF (7 atoms): 8,030 s on 16 vCPUs (AMD EPYC).", "ωB97X-D3(BJ) relaxations and vibrations, and single points in four functionals, in PySCF, 2 runs (2 to 4 atoms): 10 to 23 s each on 4 vCPUs (AMD EPYC).", "ωB97X-D3(BJ) relaxations and vibrations, and single points in four functionals, in PySCF (9 atoms): 4,926 s on 8 vCPUs (AMD EPYC).", "search for a reaction's path, with the learned potential OrbMol-v2, 4 runs (11 atoms): 401 to 810 s each on 16 vCPUs (AMD EPYC).", "ωB97X-D3(BJ) single points along a path, in PySCF (11 atoms): 4,829 s on 16 vCPUs (AMD EPYC).", "ωB97X-D3(BJ) saddle search and vibrations, and single points in four functionals, in PySCF, 3 runs (11 atoms): 4,932 to 6,453 s each on 16 vCPUs (AMD EPYC, Intel Xeon).", "ωB97X-D3(BJ) single points along a path, and a saddle search from its top, in PySCF (11 atoms): 6,039 s on 16 vCPUs (AMD EPYC).", "ωB97X-D3(BJ) relaxation of a complex, its vibrations, and single points in four functionals, in PySCF (11 atoms): 1,553 s on 16 vCPUs (AMD EPYC)."]}